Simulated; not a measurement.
{"reaction": "CuCl + Si(CH3)3(N(CH3)2) → Cu(N(CH3)2) + SiCl(CH3)3", "what": "Exchange of ligands in the gas: Cl on Cu changes places with N(CH3)2 on the Si of Si(CH3)3(N(CH3)2).", "about": "One reaction of two uncharged molecules in the gas. The first is a precursor for atomic layer or chemical vapour deposition, a fragment of one or the product of its earlier exchanges, and the other a co-reactant, etchant, by-product or radical that it may meet. Such reactions run where doses overlap, and are only analogues of those on a surface. The reaction was listed by rule, so the same pair may react faster in another way, and its molecules may never have been made. Each is taken as a monomer, though some, such as BH3 and many of Al's, dimerise. Formulas show which atoms are joined, and no multiple bonds.", "method": {"program": "PySCF 2.15.1, in Gaussian basis sets with density fitting. Elements beyond Kr have scalar-relativistic core potentials, and lighter ones no relativity.", "search": "The learned potential OrbMol-v2 searched each molecule's shapes, conformers and spins. It sought the path from random guesses with the bonds half made, and by drawing the free molecules together, and followed each saddle down on both sides. Isomers of one complex are taken to interconvert freely.", "structures": "The lowest few forms of each molecule and the lowest path's saddles were relaxed in ωB97X-D3(BJ), in def2-TZVP with def2-SVP on C and H. So were that path's intermediates, and the reactants' complex and the deepest one where the potential binds them by over 34 kJ/mol, in one whole spin. That functional also gave the harmonic vibrations (by finite differences), the dipoles, the Mayer bond orders and the Hirshfeld charges, whose free atoms are spherical, spin-restricted Hartree–Fock ones.", "energies": "Single points on those structures in def2-TZVPD, with no counterpoise correction. ωB97M-V is the main method, and each molecule has the spin that is lowest in it. Open shells are unrestricted, and so is a singlet saddle, pair's complex or molecule with a partly filled d shell, where ωB97X-D3(BJ) finds that lower. Those states were tested for stability only in that functional, from which the others start. The d⁰ molecules of Cr, Ru and Os were tested too, unless a doubt says otherwise, but are taken as open shells only where all four functionals prefer that by 8 kJ/mol or more, since exact exchange favours it. Other singlet molecules are restricted and untested. r²SCAN has no exact exchange, and usually puts barriers too low. Spin–orbit coupling is left out, but for the levels of free O, OH and halogen atoms, which are from separate first-order PBE0 runs in our DFT code.", "CCSD(T)": "On restricted Hartree–Fock orbitals with a frozen core, in def2-TZVPP, plus MP2's change on going to def2-QZVPP. It isn't extrapolated to a complete basis. Transition metals' outer s and p shells, and the d shells of Ga to Br and In to I, are correlated in these valence bases with no counterpoise correction, which overbinds their saddles and complexes (by up to 26 kJ/mol, or 39%, in a few tests in MP2).", "thermal_terms": "Ideal gases at 1 bar, of rigid rotors with unscaled harmonic vibrations, each in one conformer. The entropy of modes under about 100 cm⁻¹ is damped by Grimme's formula. All the methods share these terms.", "rates": "Transition-state theory from the free reactants over each saddle, with Eckart's tunnelling. That is in series with their meeting, as hard spheres 5 Å across, and with the products' parting, by detailed balance with such a meeting (or for a single product, with its falling apart at kT/h). They're forward rates, in the limit of high pressure, with any complex in a steady state. An error of 10 kJ/mol changes one eightfold at 300 °C. The shared entropies' error can be tenfold too, and isn't in the spread."}, "known_errors": ["Against measurements on small molecules, ωB97M-V missed three of our five marks. Its reaction enthalpies are off by 7 kJ/mol on average (8%) in 27 cases with no transition metal, which passed, and by 20 (24%) in 14 with one, which missed. Its 16 rates of abstraction are off threefold on average, which passed. Its 12 other rates are off twentyfold, and their changes between like cases by 106%, which missed. The worst are its only two of transition metals: Ti(NMe2)4 with NH3 is ten million times too slow, for no known reason, and Fe(CO)4 with H2, which changes spin, 20,000 times too fast. Its 20 activation energies are off by 7 kJ/mol (42%), which missed. In that order CCSD(T), which lacks that Ti case, is off by 6%, 16%, elevenfold, eightfold and 21%. Four more cases have no calculated rate. Nearly all the rates are of silanes and germanes, and none is of Mo, W, Ru, Rh or Ir, nor of an exchange between centres, a silylation, an addition to an oxo or a transfer of O.", "In 47 random cases with a rate, most of them small, a separate search from other random starts gave one over ten times higher in 1 (2%), by 300,000 times, and over ten times lower in 2.", "DFT refines only the potential's lowest saddle for a stage, unless that fails. "], "molecules": {"CuCl": {"spin": "singlet", "reacting_bonds": ["Cu–Cl 2.08 Å, order 0.94"], "charges_e": ["Cu +0.42"], "dipole_D": 5.57, "symmetry_number": 1}, "Si(CH3)3(N(CH3)2)": {"spin": "singlet", "reacting_bonds": ["Si–N 1.74 Å, order 1.07"], "charges_e": ["Si +0.41"], "dipole_D": 0.31, "symmetry_number": 1}, "Cu(N(CH3)2)": {"spin": "singlet", "reacting_bonds": ["Cu–N 1.83 Å, order 0.94"], "charges_e": ["Cu +0.36"], "dipole_D": 3.36, "symmetry_number": 1}, "SiCl(CH3)3": {"spin": "singlet", "reacting_bonds": ["Si–Cl 2.08 Å, order 1.09"], "charges_e": ["Si +0.39"], "dipole_D": 2.32, "symmetry_number": 3}}, "reaction_enthalpy_at_298_K_kJ_mol": {"ωB97M-V": 96.9, "PW6B95-D3(BJ)": 89.3, "PBE0-D3(BJ)": 87.1, "r²SCAN-D4": 69.5, "CCSD(T)": 87.0, "range": "27.4 kJ/mol, 32% of their mean size", "signs": "agree"}, "of_which_zero_point_kJ_mol": -3.0, "reaction_entropy_at_298_K_J_mol_K": 10.1, "ωB97M-V_reaction_free_energy_at_1_bar_kJ_mol": {"100 °C": 92.6, "200 °C": 90.9, "300 °C": 89.1, "400 °C": 87.3}, "paths": [{"whole_spin": "singlet", "tries": 64, "path": "The lowest found. A lower one may exist.", "stages": [{"no_barrier": "On the potential the free products can fall together into the reactants' complex with no barrier. ωB97X-D3(BJ) single points at 22 places on that approach, from +3 to -302 kJ/mol over those molecules in their lowest spins, show none over 4 kJ/mol, though one between two of them wouldn't show, and that functional and basis tend to bind more than ωB97M-V does."}], "lowest_complexes_found": [{"what": "the reactants' complex", "enthalpy_over_the_free_reactants_at_298_K_kJ_mol": {"ωB97M-V": -167.7, "PW6B95-D3(BJ)": -166.5, "PBE0-D3(BJ)": -172.9, "r²SCAN-D4": -195.4, "range": "28.9 kJ/mol, 16% of their mean size", "signs": "agree"}, "entropy_at_298_K_J_mol_K": -165.6, "parting": ["Cu–Cl 2.09 Å, order 0.98", "Si–N 1.80 Å, order 0.81"], "forming": ["Cu–N 1.96 Å, order 0.50", "Si–Cl 4.63 Å, order 0.00"], "charge_on_the_first_reactants_atoms_e": -0.21}]}], "rates": {"no_saddle": "The methods enter only by the reaction's free energy, so their agreement says nothing of the rate's error.", "°C": [100, 200, 300, 400], "log10_rate_constant_cm3_per_molecule_and_s": {"ωB97M-V": [-22.5, -19.5, -17.6, -16.2], "PW6B95-D3(BJ)": [-21.4, -18.7, -16.9, -15.6], "PBE0-D3(BJ)": [-21.1, -18.4, -16.7, -15.4], "r²SCAN-D4": [-18.7, -16.5, -15.1, -14.0], "CCSD(T)": [-21.1, -18.4, -16.7, -15.4], "range": [3.8, 3.0, 2.5, 2.2]}, "ωB97M-V_log10_chance_per_collision": [-13.0, -10.0, -8.1, -6.8], "ωB97M-V_limited_at_300_°C_by": "the products' parting, so this is only a ceiling, and the need to line up can make the real rate far lower"}, "doubts": ["Some of these results are doubtful; see the notes after them."], "notes_on_the_results": {"doubts": ["At 100 °C and 1 bar a complex's free energy in ωB97M-V is 105 kJ/mol under both the free reactants' and the products'. So once collisions have cooled it the pair can be held there, and the products may come far more slowly than this rate, which counts only free reactants."]}, "run_times": ["search over shapes, conformers and spins, with the learned potential OrbMol-v2, 4 runs (2 to 22 atoms): 8 to 74 s each on 4 vCPUs (AMD EPYC).", "ωB97X-D3(BJ) relaxations and vibrations, and single points in four functionals, in PySCF (2 atoms): 22 s on 16 vCPUs (AMD EPYC).", "ωB97X-D3(BJ) relaxations and vibrations, and single points in four functionals, in PySCF, 3 runs (10 to 22 atoms): 238 to 660 s each on 8 vCPUs (AMD EPYC, Intel Xeon).", "search for a reaction's path, with the learned potential OrbMol-v2 (24 atoms): 1,022 s on 16 vCPUs (AMD EPYC).", "ωB97X-D3(BJ) single points along a path, in PySCF (24 atoms): 1,263 s on 8 vCPUs (Intel Xeon).", "ωB97X-D3(BJ) relaxation of a complex, its vibrations, and single points in four functionals, in PySCF (24 atoms): 2,671 s on 8 vCPUs (Intel Xeon).", "CCSD(T) in a triple-zeta basis, and MP2 in that and a quadruple-zeta one, in PySCF (2 atoms): 59 s on 4 vCPUs (AMD EPYC).", "CCSD(T) in a triple-zeta basis, and MP2 in that and a quadruple-zeta one, in PySCF (22 atoms): 2,165 s on 32 vCPUs (AMD EPYC).", "CCSD(T) in a triple-zeta basis, and MP2 in that and a quadruple-zeta one, in PySCF (10 atoms): 1,510 s on 8 vCPUs (AMD EPYC).", "CCSD(T) in a triple-zeta basis, and MP2 in that and a quadruple-zeta one, in PySCF (14 atoms): 504 s on 16 vCPUs (AMD EPYC)."]}